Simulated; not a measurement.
{"property": "nucleation of a metal on a surface: a small cluster, flat against heaped", "metal": "Pt", "atoms": 3, "substrate": "bare monoclinic HfO₂(-111)", "series": ["Pt clusters on bare monoclinic HfO₂(-111), by the number of atoms", "Clusters of 3 atoms on bare monoclinic HfO₂(-111), by the metal", "Clusters of 3 Pt atoms, by the substrate"], "slab": "The slab was cut from the bulk crystal, with 3 trilayers, of which the lowest is held. Its back is bare and relaxed. Its cell has 108 atoms.", "method": "Plane-wave PAW DFT, with a dipole correction, a 2×2 k-mesh and 0.03 eV of Gaussian smearing, from which the energies are extrapolated to none. r²SCAN+rVV10 (cutoff 570 eV) chose the structures. PBEsol (510 eV) and rev-vdW-DF2 (510 eV) relaxed those again wherever they give a value, with no wider search. All are on r²SCAN+rVV10's lattice. In the DFT code each final energy had a search for lower electronic states with collinear spins, which doesn't try every magnetic order. There is no spin–orbit, zero-point or thermal term, and no vibrations were calculated. The free atom is in each method's lowest state, which needn't be the real atom's.", "search": "The learned potentials PET-MAD-S v1.6.0 and PET-OMat-S v1.0.0 (with D3) and a third one relaxed 370 random, grown and altered starts, and any that split or came within 4.3 Å of its periodic image was dropped. r²SCAN+rVV10 at 450 eV on a 1×1 k-mesh shifted off Γ began to relax 20 of their low structures, and went on with 6, of which 3 had the full settings. A potential also chose some of the relaxations' steps, but every structure here ends on DFT's own forces (at most 0.06 eV/Å, or 0.08 in the other relaxed methods).", "definitions": "A cluster is heaped if an atom sits on top of others, or stands over 1.2 Å above one and clearly further from the slab, so an upright one counts. Any other is called flat, and can be tilted, puckered or even three-dimensional. Either may be a saddle. One under which a bond of the slab has parted counts apart, as reacted. Reactions, alloying and defects weren't searched for. But for their difference, the energies are of the lower of flat and heaped, and a positive binding is a gain.", "known_errors": "This method missed our own marks against measurements. In r²SCAN+rVV10, dimers' binding on metals had a median error of 47% (0.09 eV; always guessing the measured median gives 34%), too strong in 6 of 14, with the right sign in 10 of 11 changes over 0.1 eV. Lone atoms' binding, nearly all on metals, had a median error of 26% (0.53 eV; always guessing the measured median gives 15%), too strong in 21 of 26, with the right sign in 48 of 62 changes over 0.1 eV. Whether the flat cluster of six is the lower gave the observed wetting in 50 of 59 pairs, and wrongly said 'wets' in 9 and 'does not wet' in 0, while guessing that metals alone are wetted gets 50. No nitride, silica or passivated face was among these. A search of twice the effort from another seed, on 25 random pairs of this sort, ended over 0.1 eV lower for 8 of 129 structures and as much higher for 1 (by at most 1.2 eV, or 11% of that one's binding against free atoms). It found 6 forms that the first hadn't, and missed 3. With a denser mesh (and a metal one layer thicker) or a wider sheet, the binding per atom of 12 clusters of four against free atoms moved by at most 0.09 eV (2%). Heaped less flat moved by at most 0.11 eV (10% of its mean size), but for one case whose new search missed the lowest heap, by 2.0 eV.", "doubts": ["Some of these results are doubtful; see the notes after them."], "energies_eV": {"heaped less flat, for the whole cluster (positive if flat is lower)": {"r²SCAN+rVV10": -0.43, "PBEsol": -0.61, "rev-vdW-DF2": -0.43}, "binding per atom, against lone adatoms": {"r²SCAN+rVV10": 1.13, "PBEsol": 1.1, "rev-vdW-DF2": 1.07}, "binding of the last atom, against a lone adatom": {"r²SCAN+rVV10": 1.83, "PBEsol": 2.15, "rev-vdW-DF2": 2.08}, "energy per atom over the bulk metal": {"r²SCAN+rVV10": 1.88, "PBEsol": 1.92, "rev-vdW-DF2": 1.79}, "binding per atom, against free atoms": {"r²SCAN+rVV10": 4.23, "PBEsol": 4.5, "rev-vdW-DF2": 4.11}}, "agreement_on_the_sign": {"heaped less flat, for the whole cluster (positive if flat is lower)": "all 3 methods agree", "binding per atom, against lone adatoms": "all 3 methods agree"}, "structures_in_r²SCAN+rVV10": {"surface_cell_ang": [[11.87, 0.0], [-4.94, 11.03]], "flat": {"shape": "planar", "raised_atoms": 0, "distances_between_neighbours_ang": [2.44, 2.51, 2.51], "each_atom's_nearest_in_the_slab_ang": ["Hf 3.11, O 3.31, O 3.42, O 3.55", "O 2.19", "O 2.11, O 2.27"], "heights_over_the_clean_slab's_highest_atom_but_H_ang": [1.63, 1.04, 0.84], "largest_move_of_a_slab_atom_but_H_ang": 0.56, "bader_charge_e": -0.14, "atoms'_Hirshfeld_moments_muB": [0.0, 0.0, 0.0], "moment_of_the_cell_muB": 0.0, "highest_filled_and_lowest_empty_level_on_the_mesh_from_the_vacuum_eV": [-5.57, -4.21], "binding_within_the_cluster_lifted_off_and_frozen_eV": 7.39, "binding_of_that_frozen_cluster_to_the_slab_eV": 4.87, "distance_to_its_periodic_image_ang": 9.7, "atoms_from_its_middle_ang": ["Pt -1.34 -0.13 0.46", "Pt 0.87 -1.17 -0.13", "Pt 0.47 1.30 -0.33"], "nearest_slab_atoms_ang": ["O -0.57 2.94 -1.16", "O 2.37 -1.79 -1.59", "O 2.23 2.12 -1.52", "Hf 0.28 -1.25 -2.62", "Hf 0.43 2.13 -2.81", "O -0.90 0.55 -2.86", "Hf -2.79 -0.07 -2.29", "O -1.62 -1.84 -2.35", "O 1.61 0.27 -3.31"]}, "heaped": {"shape": "planar", "raised_atoms": 1, "distances_between_neighbours_ang": [2.42, 2.46, 2.52], "each_atom's_nearest_in_the_slab_ang": ["O 2.10", "O 2.10, O 2.16", "O 3.79"], "heights_over_the_clean_slab's_highest_atom_but_H_ang": [1.09, 0.61, 2.81], "largest_move_of_a_slab_atom_but_H_ang": 0.33, "bader_charge_e": -0.2, "atoms'_Hirshfeld_moments_muB": [0.0, 0.0, 0.0], "moment_of_the_cell_muB": 0.0, "highest_filled_and_lowest_empty_level_on_the_mesh_from_the_vacuum_eV": [-5.26, -4.07], "binding_within_the_cluster_lifted_off_and_frozen_eV": 7.41, "binding_of_that_frozen_cluster_to_the_slab_eV": 5.28, "distance_to_its_periodic_image_ang": 9.9, "atoms_from_its_middle_ang": ["Pt 0.89 -1.07 -0.42", "Pt -0.94 0.60 -0.89", "Pt 0.05 0.47 1.31"], "nearest_slab_atoms_ang": ["O -1.45 2.55 -1.47", "O 1.68 -2.07 -2.09", "O -1.56 0.36 -2.95", "Hf -0.16 1.96 -3.06", "Hf -0.34 -1.50 -2.86", "Hf 2.73 0.01 -2.32", "O 1.64 1.95 -2.02", "Hf -3.54 -0.29 -2.66", "O 0.90 0.05 -3.62", "O -2.27 -2.02 -2.51"]}}, "lone_adatom": {"binding_against_the_free_atom_eV": {"r²SCAN+rVV10": 3.1, "PBEsol": 3.4, "rev-vdW-DF2": 3.05}, "in_r²SCAN+rVV10": {"each_atom's_nearest_in_the_slab_ang": ["O 2.10, O 2.28"], "heights_over_the_clean_slab's_highest_atom_but_H_ang": [0.53], "largest_move_of_a_slab_atom_but_H_ang": 0.4, "bader_charge_e": -0.06, "atoms'_Hirshfeld_moments_muB": [0.0], "moment_of_the_cell_muB": 0.0, "highest_filled_and_lowest_empty_level_on_the_mesh_from_the_vacuum_eV": [-5.49, -2.78]}}, "free_atom's_unpaired_electrons": {"r²SCAN+rVV10": 2.0, "PBEsol": 2.0, "rev-vdW-DF2": 2.0, "HSE06+D3(BJ)": 2.0}, "bulk_metal_cohesive_energy_eV": {"r²SCAN+rVV10": 6.11, "PBEsol": 6.41, "rev-vdW-DF2": 5.9}, "clean_slab_in_r²SCAN+rVV10": {"band_edges_from_the_vacuum_on_a_2x2_mesh_through_Gamma_eV": [-6.84, -2.35]}, "other_runs": "Those of the lone adatom, the clean slab and the other references are in this pair's record of two atoms, and each smaller cluster's in its own.", "notes_on_the_results": {"doubts": ["With 1 Pt a reacted structure lies lower in r²SCAN+rVV10, so the intact ones that the energies use are only metastable.", "The program questioned the state or energy of the free atom in PBEsol (fractionally_occupied_shell) and the free atom in rev-vdW-DF2 (fractionally_occupied_shell)."]}, "run_times": ["relaxations with a learned potential, and not DFT, 4 runs (111 atoms): 1 to 21 s each on one shared H100.", "search for a cluster's structures on the learned potential PET-MAD-S v1.6.0 (111 atoms): 587 s on 8 vCPUs (AMD EPYC).", "search for a cluster's structures on the learned potential PET-OMat-S v1.0.0 (111 atoms): 407 s on 8 vCPUs (AMD EPYC).", "r²SCAN+rVV10 points of a first look at a cluster, in the DFT code, 14 runs (111 atoms): 153 to 986 s each on 8 vCPUs (AMD EPYC, Intel Xeon).", "r²SCAN+rVV10 points of a first look at a cluster (first steps chosen on PET-MAD-S v1.6.0, corrected to them), in the DFT code, 4 runs (111 atoms): 200 to 348 s each on 8 vCPUs (AMD EPYC).", "r²SCAN+rVV10 points of a first look at a cluster (first steps chosen on PET-OMat-S v1.0.0, corrected to them), in the DFT code, 2 runs (111 atoms): 227 to 254 s each on 8 vCPUs (AMD EPYC, Intel Xeon).", "r²SCAN+rVV10 points that relax a cluster (first steps chosen on PET-OMat-S v1.0.0, corrected to them), in the DFT code, 2 runs (111 atoms): 56 to 439 s each on 8 vCPUs (AMD EPYC).", "r²SCAN+rVV10 points that relax a cluster (first steps chosen on PET-MAD-S v1.6.0, corrected to them), in the DFT code, 2 runs (111 atoms): 106 to 710 s each on 8 vCPUs (Intel Xeon).", "r²SCAN+rVV10 points that relax a cluster, in the DFT code, 2 runs (111 atoms): 49 to 105 s each on 8 vCPUs (AMD EPYC).", "r²SCAN+rVV10 points that relax a cluster, with the search for lower states (first steps chosen on PET-OMat-S v1.0.0, corrected to them), in the DFT code (111 atoms): 1,054 s on 16 vCPUs (Intel Xeon).", "r²SCAN+rVV10 points that relax a cluster, with the search for lower states, in the DFT code (111 atoms): 1,348 s on 16 vCPUs (Intel Xeon 6975P-C).", "r²SCAN+rVV10 points that relax a cluster, with the search for lower states (first steps chosen on PET-MAD-S v1.6.0, corrected to them), in the DFT code (111 atoms): 1,216 s on 16 vCPUs (AMD EPYC).", "PBEsol points that relax a cluster, with the search for lower states (first steps chosen on PET-OMat-S v1.0.0, corrected to them), in the DFT code (111 atoms): 520 s on 16 vCPUs (Intel Xeon 6975P-C).", "rev-vdW-DF2 points that relax a cluster, with the search for lower states (first steps chosen on PET-OMat-S v1.0.0, corrected to them), in the DFT code (111 atoms): 323 s on 16 vCPUs (Intel Xeon 6975P-C).", "r²SCAN+rVV10 single points of a cluster lifted off its slab, with the search for lower states, in the DFT code, 2 runs (3 atoms): 381 to 388 s each on 8 vCPUs (Intel Xeon).", "PBEsol points that relax a cluster, with the search for lower states, in the DFT code (111 atoms): 344 s on 16 vCPUs (AMD EPYC).", "rev-vdW-DF2 points that relax a cluster, with the search for lower states, in the DFT code (111 atoms): 943 s on 16 vCPUs (Intel Xeon)."]}